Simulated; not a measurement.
{"material": "amorphous Si₇₂Mg₂₈ oxynitride with 34% N", "family": "silicate, aluminate and oxynitride glasses", "design": {"Al": 0, "Mg": 28, "Sr": 0, "La": 0, "Y": 0, "Sc": 0, "Ta": 0, "Ti": 0, "nitrogen": 34}, "nominal_atomic_percent": {"Si": 29.15, "Mg": 11.34, "O": 39.28, "N": 20.23}, "method": "One small cell of this glass, which a learned potential quenched from the melt. r²SCAN in the DFT code relaxed the atoms without spin, in a cell whose volume the potential had set, and HSE06 was run on the result. A gap lies between a cell's highest filled and lowest empty levels at Γ, so tail and defect states count. The formation energy is from the elements' crystals and O₂ and N₂ molecules, with no correction. The quench is many orders of magnitude faster than any real melt's, and the glass has no hydrogen or pores, so a deposited film may be denser or lighter. This composition may crystallise, unmix or lose nitrogen when it is really melted.", "check_against_measurements": "None of these values has been checked against measurements.", "atoms_in_the_cell": {"Mg": 9, "N": 16, "O": 31, "Si": 23}, "shows_crystalline_order": false, "formation_energy_ev_per_atom": -2.222, "r2scan_gap_ev": 3.528, "hse06_gap_ev": 4.449, "relaxation": {"converged": true, "steps": 5, "energy_change_ev": -0.105, "largest_force_left_ev_per_angstrom": 0.038}, "structure_from_the_learned_potential": {"cubic_cell_side_angstrom": 9.907, "positions_angstrom": {"Mg": [[1.204, 5.993, 9.797], [5.999, 7.544, 0.656], [6.547, 0.01, 3.62], [8.769, 0.535, 6.671], [4.221, 8.764, 4.907], [1.703, 1.206, 7.589], [6.613, 7.777, 6.827], [4.187, 2.012, 9.785], [6.075, 4.462, 1.594]], "N": [[5.648, 5.999, 3.024], [0.418, 6.817, 5.899], [3.339, 2.273, 1.727], [3.55, 5.581, 7.874], [3.628, 6.77, 4.981], [4.907, 0.214, 9.178], [2.082, 9.819, 3.404], [8.318, 3.824, 2.886], [3.193, 4.691, 3.214], [4.457, 8.239, 7.016], [0.479, 7.558, 8.744], [6.411, 2.735, 0.148], [2.908, 4.953, 0.443], [0.81, 4.708, 7.822], [8.3, 6.551, 3.951], [2.316, 4.307, 5.935]], "O": [[0.789, 0.816, 5.895], [6.709, 8.239, 8.799], [3.358, 7.495, 2.457], [4.63, 0.399, 3.62], [4.008, 7.548, 9.639], [9.521, 9.053, 4.33], [6.827, 8.318, 2.282], [6.265, 8.243, 4.755], [8.468, 8.491, 6.827], [2.859, 2.722, 8.232], [9.775, 4.44, 4.978], [4.787, 3.758, 5.161], [0.228, 0.434, 8.695], [7.298, 4.305, 5.305], [1.468, 8.779, 0.944], [9.019, 2.35, 0.832], [7.133, 1.088, 7.886], [7.526, 0.226, 0.358], [5.604, 5.634, 0.091], [5.875, 3.438, 7.435], [9.868, 1.613, 3.465], [1.034, 3.871, 1.907], [7.279, 1.481, 2.545], [9.27, 4.89, 0.243], [2.493, 9.447, 8.495], [8.353, 3.357, 8.132], [0.897, 7.292, 3.114], [8.464, 6.009, 7.763], [2.846, 2.212, 4.354], [5.728, 5.933, 6.512], [7.777, 1.45, 4.984]], "Si": [[8.342, 2.14, 3.656], [9.745, 7.431, 4.364], [6.901, 2.682, 8.407], [3.308, 1.23, 3.112], [5.921, 4.354, 6.101], [9.417, 3.754, 1.502], [1.959, 8.365, 2.45], [7.528, 1.71, 0.939], [0.684, 0.421, 4.323], [8.38, 4.877, 4.26], [4.144, 6.617, 6.559], [4.066, 5.851, 9.512], [6.73, 7.224, 3.497], [4.028, 8.834, 8.542], [0.846, 5.15, 6.049], [9.139, 4.706, 8.472], [2.512, 4.204, 7.651], [9.46, 7.334, 7.366], [6.551, 9.835, 8.997], [3.973, 6.232, 3.425], [1.026, 9.05, 9.258], [3.247, 3.756, 4.643], [2.677, 3.885, 1.779]]}}, "structure_relaxed_by_dft": {"cubic_cell_side_angstrom": 9.907, "positions_angstrom": {"Mg": [[1.205, 6.049, 9.841], [6.015, 7.548, 0.64], [6.524, 9.896, 3.587], [8.787, 0.518, 6.689], [4.226, 8.774, 4.94], [1.694, 1.209, 7.589], [6.614, 7.766, 6.804], [4.144, 1.986, 9.772], [6.058, 4.482, 1.617]], "N": [[5.641, 6.0, 3.039], [0.427, 6.82, 5.887], [3.334, 2.278, 1.729], [3.565, 5.576, 7.868], [3.616, 6.792, 4.978], [4.916, 0.205, 9.205], [2.057, 9.832, 3.391], [8.306, 3.82, 2.885], [3.206, 4.688, 3.214], [4.44, 8.243, 7.026], [0.493, 7.56, 8.729], [6.426, 2.728, 0.151], [2.894, 4.959, 0.446], [0.819, 4.719, 7.795], [8.287, 6.56, 3.964], [2.31, 4.296, 5.925]], "O": [[0.776, 0.829, 5.889], [6.725, 8.245, 8.773], [3.349, 7.496, 2.45], [4.611, 0.385, 3.591], [4.005, 7.541, 9.639], [9.501, 9.066, 4.337], [6.825, 8.307, 2.286], [6.263, 8.253, 4.755], [8.473, 8.474, 6.809], [2.857, 2.724, 8.225], [9.789, 4.439, 4.949], [4.801, 3.746, 5.177], [0.209, 0.42, 8.653], [7.321, 4.29, 5.304], [1.462, 8.761, 0.936], [9.041, 2.321, 0.848], [7.148, 1.091, 7.906], [7.524, 0.21, 0.37], [5.589, 5.636, 0.112], [5.911, 3.463, 7.446], [9.847, 1.626, 3.473], [1.03, 3.869, 1.949], [7.258, 1.494, 2.544], [9.298, 4.869, 0.243], [2.492, 9.479, 8.521], [8.396, 3.333, 8.135], [0.883, 7.294, 3.105], [8.471, 5.996, 7.766], [2.863, 2.214, 4.365], [5.732, 5.946, 6.476], [7.75, 1.43, 4.99]], "Si": [[8.319, 2.13, 3.667], [9.736, 7.449, 4.359], [6.925, 2.69, 8.417], [3.295, 1.232, 3.115], [5.94, 4.37, 6.1], [9.431, 3.734, 1.512], [1.954, 8.363, 2.448], [7.539, 1.695, 0.94], [0.671, 0.425, 4.32], [8.389, 4.888, 4.256], [4.139, 6.62, 6.549], [4.06, 5.855, 9.508], [6.714, 7.231, 3.505], [4.02, 8.837, 8.557], [0.855, 5.153, 6.032], [9.167, 4.7, 8.462], [2.521, 4.206, 7.643], [9.468, 7.327, 7.357], [6.552, 9.825, 9.002], [3.966, 6.24, 3.434], [1.018, 9.054, 9.244], [3.265, 3.76, 4.647], [2.679, 3.893, 1.781]]}}, "run_times": ["a learned potential's quench at 7 K/ps in LAMMPS, 4 melts to a run, 4 runs (398 to 403 atoms): 4,863 to 6,128 s each on 4 vCPUs (AMD EPYC).", "a learned potential's quench of 6 small cells in LAMMPS (79 atoms): 305 s on 4 vCPUs (AMD EPYC).", "r²SCAN relaxation, 6 runs (79 atoms): 28 to 68 s each on 16 vCPUs (AMD EPYC, Intel Xeon).", "r²SCAN single point, 6 runs (79 atoms): 6 to 17 s each on 16 vCPUs (AMD EPYC, Intel Xeon).", "HSE06 single point, 6 runs (79 atoms): 12 to 31 s each on 16 vCPUs (AMD EPYC, Intel Xeon)."]}